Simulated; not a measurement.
{"title": "Electromigration barriers: the Co vacancy in CoSi2", "crystal": {"formula": "CoSi2", "structure": "fluorite", "space group": "Fm-3m (225)", "r²SCAN conventional cell's edges in Å, and its angles": [5.316, 5.316, 5.316, 90.0, 90.0, 90.0]}, "method": "Plane-wave PAW DFT in our DFT code, in a periodic cell of 96 sites, at the perfect crystal's lattice at 0 K, with no spin–orbit coupling or zero-point energy. The learned potential PET-MAD proposed the starting structures, and gives none of the values. Structures and vibrations are r²SCAN's, with collinear spin in a defect's cell, started on its Co, with 0.25 eV of Gaussian smearing and k-points about 0.21 Å⁻¹ apart. Energies are single points on an interpolated mesh that is three times as fine, extrapolated from 0.15 eV of smearing to none, each with a search for lower electronic and magnetic states at 0.42 Å⁻¹. PBEsol and RPBE take those structures, scaled to their own volumes of the crystal. The smooth cutoff's middle is 510 eV in r²SCAN and 390 eV in the others. Each energy is corrected to zero pressure, by r²SCAN's stress and bulk modulus.", "lab_check": "This method missed its lab check. The main method differed from the measured values of 12 energies of vacancies' formation and migration by 12% on average; 5 elements' activation energies of self-diffusion by 3% on average; 5 elements' diffusion coefficients at high temperatures by a factor of 6.9 on average (all too low); 7 tracers' activation energies in compounds by 27% on average (5 too high); and 4 tracers' diffusion coefficients in compounds by a factor of 110 on average (all too low). Those are in Al, Co, Cu, Mo, MoSi2, Ni2Si, Ni3Al, NiAl, TiAl and W, and we found no firm value for Ru, Rh or Ir. Only the compounds' tracers were outside our limits. Compounds were taken as exactly stoichiometric, though a slight excess of one element can move their energies by more than these misses.", "our_tests": "In r²SCAN, in five or six crystals of high symmetry, cells of over twice the size moved 24 single defects' formation energies by 2% on average (0.13 eV at most), and 10 vacancies' barriers by 2% (0.08 eV). One of those cells' 9 searches for an interstitial missed its lowest form, by 0.2 eV. Denser k-points moved such energies by under 1% on average, and prefactors by up to threefold. A second search, on another potential, repeated 20 of 20 defects' barriers, and VASP's single points differed on 13 by under 1% on average (0.04 eV at most). A search can still miss a lower form or route. ", "about": "As this defect travels it carries 1 Co atom the other way. A migration barrier is the highest saddle of the lowest route found on which the defect advances without end, over the lowest form that has the same atoms, which needn't lie on that route. How much it carries depends on its number too, so the activation energy adds its formation energy, with atoms taken from or given to the bulk. That is an effective energy at 300 °C, with the chemical potentials that the bulk's single defects set at the exact composition. Rates are from classical harmonic transition-state theory, with the forms in equilibrium with each other, and are poor for barriers under about 0.15 eV. All methods use r²SCAN's vibrations of all the free atoms, in which any mode under 1.0 THz counts as that, but for a saddle's unstable one. Diffusion is that of a walk on the listed hops. A hop with no prefactor of its own takes that of r²SCAN's limiting one, and a form with no vibrations of its own takes the entropy of r²SCAN's lowest. The walk's count of parallel paths can be threefold off. The temperatures stand for a working chip, an accelerated test and the hottest step in making its wiring, at zero pressure. The current's force isn't calculated here. Lengths are in Å, volumes in Å³, charges in e and moments in μB. Bader charges are rough, and are left out where the program found their basins unstable.", "search": {"about": "The potential tried hops of near atoms of either element into an empty site, and of two in a chain where one alone fell back. The defect had to stay within about 5 Å across, with at most three further misplaced atoms or empty sites. It sought no saddle over 7 eV. r²SCAN screened the likely hops by single points, and refined the lowest routes by climbing-image elastic bands.", "on the potential": {"forms": 15, "elastic bands": 38}, "in r²SCAN": {"single points": 9, "relaxations": 2, "elastic bands": 1}}, "effective formation energy of its lowest form, eV": {"r²SCAN": 0.82, "PBEsol": 0.72, "RPBE": 0.75, "spread": "0.09 eV, or 12% of their mean size"}, "supercell": [[0.0, 10.6311, 0.0], [0.0, 0.0, 10.6311], [10.6311, 0.0, 0.0]], "perfect crystal, in r²SCAN": {"Si": {"mean Bader charge": 0.58, "mean Bader volume": 12.1}, "Co": {"mean Bader charge": -1.16, "mean Bader volume": 13.4}}, "forms, with energies over each method's lowest": [{"form": 1, "energy, eV": {"r²SCAN": 0.0, "PBEsol": 0.0, "RPBE": 0.0}, "in r²SCAN": {"parts": [{"part": "Co vacancy", "neighbours": {"Si": "8 at 2.28"}, "neighbours in the perfect cell": {"Si": "8 at 2.30"}, "neighbours' mean Bader charges": {"Si": 0.41}}], "structure": {"elements, in order": "Si64Co31", "positions": [[6.6329, 1.3174, 1.3174], [9.3028, 3.9873, 3.9874], [9.2933, 3.9777, 1.3204], [1.3281, 6.6436, 3.9874], [9.2932, 1.3205, 3.9777], [1.3281, 3.9873, 6.6437], [1.3171, 1.3342, 1.3342], [3.995, 3.9777, 3.9777], [3.9813, 3.9985, 1.3342], [6.636, 6.6533, 3.9777], [6.6497, 6.6326, 1.3342], [9.2932, 9.3107, 3.9777], [9.314, 9.2969, 1.3342], [1.3379, 1.3204, 3.9777], [3.9813, 1.3342, 3.9984], [6.636, 3.9777, 6.6534], [6.636, 3.9777, 3.9777], [9.3028, 6.6437, 6.6437], [9.3029, 6.6437, 3.9874], [1.3377, 9.3106, 6.6534], [6.6497, 1.3341, 6.6326], [9.2932, 3.9777, 9.3106], [9.3028, 3.9873, 6.6438], [1.3377, 6.6533, 9.3106], [9.314, 1.3341, 9.2969], [1.3378, 3.9777, 1.3204], [1.3377, 6.6533, 1.3205], [3.9813, 9.2968, 3.9985], [3.998, 9.3134, 1.3174], [6.6497, 1.3342, 3.9985], [1.3281, 3.9873, 3.9874], [3.995, 6.6533, 6.6533], [3.995, 6.6533, 3.9778], [6.6497, 9.2969, 6.6326], [6.6497, 9.2969, 3.9984], [9.2932, 1.3204, 6.6534], [1.3378, 1.3204, 6.6534], [3.9814, 3.9984, 9.2969], [3.9951, 3.9777, 6.6534], [6.6497, 6.6326, 9.2969], [6.6359, 6.6533, 6.6533], [9.314, 9.2968, 9.2969], [9.2933, 9.3106, 6.6533], [1.3171, 1.3342, 9.2969], [3.9982, 1.3173, 9.3137], [6.6497, 3.9985, 1.3342], [6.6497, 3.9984, 9.2969], [9.2932, 6.6534, 1.3204], [9.2932, 6.6534, 9.3107], [1.317, 9.2968, 1.3342], [1.3378, 9.3106, 3.9777], [3.9813, 1.3341, 6.6326], [1.3281, 6.6437, 6.6437], [3.998, 9.3134, 9.3136], [3.9813, 9.2968, 6.6326], [6.633, 1.3174, 9.3137], [1.3378, 3.9777, 9.3106], [3.9812, 6.6326, 1.3342], [3.9813, 6.6326, 9.2969], [6.6328, 9.3137, 1.3176], [6.6328, 9.3137, 9.3136], [9.314, 1.3342, 1.3342], [1.317, 9.2968, 9.2968], [3.9982, 1.3174, 1.3173], [7.9424, 2.6269, 0.0], [7.9424, 0.0, 2.6269], [0.0, 0.0, 0.0], [2.6887, 2.6269, 0.0], [5.3155, 5.3156, 0.0], [7.9423, 8.0044, 0.0], [2.6888, -0.0001, 2.6267], [5.3155, 2.6269, 2.6268], [7.9741, 5.3155, 2.6585], [5.3155, -0.0001, 5.3155], [7.974, 2.6585, 5.3156], [7.9424, -0.0001, 8.0042], [-0.0001, 5.3155, 0.0], [2.6885, 8.0041, -0.0001], [0.0, 2.6585, 2.6585], [2.6569, 5.3155, 2.6586], [5.3155, 8.0041, 2.6269], [0.0, 0.0, 5.3155], [2.657, 2.6585, 5.3155], [5.3155, 5.3155, 5.3155], [7.974, 7.9726, 5.3155], [2.6887, 0.0, 8.0042], [5.3155, 2.6268, 8.0042], [7.974, 5.3155, 7.9726], [-0.0001, 7.9726, 2.6586], [-0.0001, 5.3155, 5.3156], [2.6569, 7.9725, 5.3155], [0.0, 2.6585, 7.9726], [2.657, 5.3155, 7.9725], [5.3155, 8.0041, 8.0041], [-0.0001, 7.9725, 7.9725]]}}}, {"form": 2, "energy, eV": {"r²SCAN": 1.4, "PBEsol": 1.25, "RPBE": 1.29}, "in r²SCAN": {"parts": ["Co vacancy", "Co vacancy", {"part": "Co interstitial", "neighbours": {"Si": "2 at 2.27, 4 at 2.40, 2 at 2.50", "Co": "2 at 2.56, 2 at 2.63"}}], "the parts' distances from each other": [3.76, 2.58, 2.58]}}], "hops, with energies likewise": [{"hop": 1, "from form": 1, "to form": 2, "moves": ["Co goes 2.55 Å along about ⟨100⟩, from Co's site to off the sites"], "saddle, eV": {"r²SCAN": 2.61, "PBEsol": 2.55, "RPBE": 2.31}, "r²SCAN Vineyard prefactor from form 1, THz": 0.066}], "directions": {"in any direction": {"the hops in one period of r²SCAN's route, each in some orientation and sense": [1, 1], "limiting hop": {"r²SCAN": 1, "PBEsol": 1, "RPBE": 1}, "migration barrier, eV": {"r²SCAN": 2.61, "PBEsol": 2.55, "RPBE": 2.31, "spread": "0.31 eV, or 12% of their mean size"}, "activation energy, with its formation, eV": {"r²SCAN": 3.43, "PBEsol": 3.27, "RPBE": 3.06, "spread": "0.37 eV, or 11% of their mean size"}, "r²SCAN migration volume": 6.3, "r²SCAN barrier in the fixed cell, with the structures' own k-points and smearing, eV": {"our DFT code": 2.64, "VASP's single points on our DFT code's structures": 2.64}, "rates": {"r²SCAN unstable mode, i THz": 4.1, "r²SCAN Vineyard prefactor from form 1, in the fixed cell, THz": 0.066, "doubt": "This prefactor is under a hundredth of our hops' median, as the saddle stiffens the fixed cell's vibrations. We haven't tested whether the harmonic approximation holds there, so these rates may be far off.", "prefactor with thermal expansion, as used, THz": 0.95, "log10 of the passages over one such saddle each way, per second, over the number of defects in the lowest form": {"100 °C": {"r²SCAN": -23.3, "PBEsol": -22.4, "RPBE": -19.2, "spread": 4.1}, "300 °C": {"r²SCAN": -11.0, "PBEsol": -10.4, "RPBE": -8.3, "spread": 2.7}, "400 °C": {"r²SCAN": -7.6, "PBEsol": -7.1, "RPBE": -5.3, "spread": 2.3}}}, "log10 of the defect's own diffusion coefficient at 300 °C, in cm²/s": {"r²SCAN": -25.6, "PBEsol": -25.0, "RPBE": -22.9}, "limiting saddle, in r²SCAN": {"moving atoms": [{"element": "Co", "off the straight line": 0.14, "neighbours": {"Si": "2 at 2.14, 2 at 2.17"}, "Bader charge": -0.86, "Bader volume": 14.4}], "structure": {"elements, in order": "Si64Co31", "positions": [[6.5748, 1.0754, 1.3884], [9.3196, 4.0044, 4.0274], [9.282, 4.0272, 1.3542], [1.3554, 6.6451, 3.9847], [9.3018, 1.3062, 4.0053], [1.3245, 3.9698, 6.6583], [1.2963, 1.3217, 1.3546], [4.0069, 3.9604, 3.9458], [3.9281, 3.9871, 1.3213], [6.6396, 6.6669, 4.0055], [6.6537, 6.663, 1.3426], [9.3212, 9.2987, 3.9845], [9.3293, 9.2668, 1.343], [1.323, 1.3456, 3.9761], [4.0003, 1.3456, 3.9733], [6.642, 3.9711, 6.626], [6.642, 3.9711, 4.005], [9.3462, 6.672, 6.6186], [9.3462, 6.672, 4.0125], [1.3538, 9.3039, 6.6407], [6.6535, 1.326, 6.6505], [9.282, 4.0272, 9.2769], [9.3196, 4.0044, 6.6036], [1.342, 6.6464, 9.3243], [9.2948, 1.3112, 9.2788], [1.3161, 3.987, 1.33], [1.342, 6.6464, 1.3067], [3.9917, 9.3117, 3.996], [4.0028, 9.3362, 1.3394], [6.6535, 1.326, 3.9804], [1.3244, 3.9698, 3.9727], [3.9988, 6.6344, 6.6605], [3.9988, 6.6345, 3.9706], [6.6546, 9.2984, 6.6287], [6.6546, 9.2984, 4.0023], [9.3018, 1.3062, 6.6258], [1.323, 1.3456, 6.655], [3.9281, 3.9871, 9.3098], [4.0068, 3.9604, 6.6852], [6.6537, 6.663, 9.2885], [6.6396, 6.6669, 6.6256], [9.3293, 9.2669, 9.2881], [9.3212, 9.2987, 6.6465], [1.2963, 1.3217, 9.2765], [3.9263, 1.2958, 9.3176], [6.6478, 4.2018, 1.5509], [6.6476, 4.2019, 9.0801], [9.3138, 6.6818, 1.3435], [9.3138, 6.6818, 9.2876], [1.3171, 9.3152, 1.315], [1.3538, 9.3039, 3.9904], [4.0003, 1.3456, 6.6577], [1.3554, 6.6451, 6.6464], [4.0028, 9.3362, 9.2917], [3.9917, 9.3117, 6.6351], [6.5748, 1.0754, 9.2425], [1.3161, 3.987, 9.301], [4.0031, 6.6121, 1.3194], [4.0031, 6.6121, 9.3117], [6.6333, 9.2718, 1.3273], [6.6333, 9.2718, 9.3038], [9.2948, 1.3111, 1.3523], [1.3171, 9.3152, 9.316], [3.9263, 1.2957, 1.3134], [6.5193, 2.7374, 0.0], [7.9919, -0.0202, 2.6402], [-0.0584, 0.0348, 0.0], [2.6247, 2.6213, 0.0], [5.3549, 5.2215, 0.0], [7.9497, 7.9915, 0.0], [2.6611, 0.0064, 2.6499], [5.3454, 2.6095, 2.5067], [8.0211, 5.363, 2.715], [5.323, 0.0269, 5.3155], [7.966, 2.6475, 5.3155], [7.9918, -0.0202, 7.9909], [-0.0478, 5.2977, 0.0], [2.7161, 8.0134, 0.0], [-0.0696, 2.6624, 2.6278], [2.6534, 5.3058, 2.6465], [5.3111, 7.9912, 2.6331], [0.0201, -0.0008, 5.3155], [2.6797, 2.6623, 5.3155], [5.3081, 5.2858, 5.3155], [7.9832, 7.9873, 5.3155], [2.6611, 0.0064, 7.9811], [5.3454, 2.6095, 8.1243], [8.0211, 5.363, 7.9161], [0.0384, 7.976, 2.656], [0.044, 5.3178, 5.3155], [2.6863, 7.9682, 5.3155], [-0.0696, 2.6623, 8.0032], [2.6534, 5.3059, 7.9846], [5.3111, 7.9912, 7.998], [0.0384, 7.976, 7.9751]]}}}}, "for reference, copper's vacancy, calculated alike": {"migration barrier, eV": {"r²SCAN": 0.81, "PBEsol": 0.82, "RPBE": 0.69}, "activation energy, with its formation, eV": {"r²SCAN": 1.96, "PBEsol": 2.07, "RPBE": 1.68}}, "run_times": ["r²SCAN relaxation of the crystal, and its stresses in each functional, in our DFT code (3 atoms): 21 s on 16 vCPUs (AMD EPYC).", "r²SCAN relaxation in our DFT code (96 atoms): 10 s on one H200.", "r²SCAN single point, with a search for lower electronic states, in our DFT code, 4 runs (95 to 96 atoms): 20 to 31 s each on one H200.", "PBEsol single point, with a search for lower electronic states, in our DFT code, 4 runs (95 to 96 atoms): 16 to 18 s each on one H200.", "RPBE single point, with a search for lower electronic states, in our DFT code, 4 runs (95 to 96 atoms): 13 to 17 s each on one H200.", "r²SCAN vibrations in our DFT code, 4 runs (95 to 96 atoms): 16 to 958 s each on one H200.", "search for forms and paths on a learned potential (95 atoms): 345 s on 16 vCPUs (Intel Xeon).", "r²SCAN single points on proposed structures in our DFT code, 2 runs (95 atoms): 342 to 473 s each on 16 vCPUs (AMD EPYC).", "r²SCAN relaxation in our DFT code, 2 runs (95 atoms): 88 to 167 s each on 16 vCPUs (AMD EPYC).", "r²SCAN climbing-image elastic band in our DFT code (95 atoms): 71 s on one H200."]}